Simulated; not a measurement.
{"property": "how strain changes a point defect's energies", "host": "bixbyite Y2O3", "formula": "Y2O3", "defect": "Ge on a site of Y paired with a vacancy of O", "symbol": "Ge_Y–v_O", "method": "Plane-wave PAW DFT, in a supercell of 160 sites with one k-point away from Γ, Gaussian smearing of 0.01 eV and no symmetry, at 0 K and without vibrations, dispersion or spin–orbit coupling. Each charge starts from its own lowest site, structure and spin, which a search of many sites, rebonded shapes and random moves had found in r²SCAN and HSE06, without strain and with an older build. HSE06 relaxed the atoms to 0.005 eV/Å without strain, and to 0.01 at each strain of the series. DD-r²SCAN and r²SCAN each moved the atoms again, without strain. Each method has its own lattice and elastic constants, and its cutoff's middle is 510 eV in HSE06, 570 eV in DD-r²SCAN and 570 eV in r²SCAN. DD-r²SCAN is a dielectric-dependent global hybrid on r²SCAN, whose 26.7% of exact exchange is the inverse of r²SCAN's optical permittivity. Each relaxed cell was searched for lower electronic states. A strained one starts from the unstrained structure and magnetic order, so another form may come lower under strain. Dipoles come from the stress less the perfect supercell's, averaged over the defect's own symmetry. Charged formation energies have Kumagai and Oba's correction, with r²SCAN's static permittivity and its slope in the strain. Their dipoles take the band edge's own slope, in place of the program's estimated offset.", "known_error": "Against measurements, and as a share of their mean size, HSE06 missed the volumes of 12 dopants in Si, Ge, GaAs and diamond by 20% on average, the pressure shifts of 16 levels in Si, Ge, GaAs and InP by 19%, and the traceless dipoles of 6 defects in Si and diamond by 26%, with every clear sign right. Most of those levels' shifts are largely the band's own. No other host was checked, and so no oxide or nitride.", "definitions": "Strain and stress are positive in tension. The conventional cell's a lies along x and its b in the plane of x and y, and tensors are listed as xx, yy, zz, yz, xz and xy. The elastic dipole is minus the formation energy's slope in the strain, with the atoms' chemical potentials fixed. The relaxation volume is that energy's slope in the pressure, where 1 Å³ is 6.24 meV/GPa. It's the crystal's change of volume at a fixed number of sites. An atom's listed neighbours are only its nearest, and may leave out bonds that are over about a tenth longer. So these volumes and the series leave out the new site that a vacancy's atom may take elsewhere, which its formation volume and enthalpy would include. A charged defect's values depend on where its electrons go, and have the Fermi level tied to the valence band's top unless they name the conduction band. Where a strain splits either edge, dipoles and slopes take its mean, while the series takes the highest valence state and the lowest conduction one. Under biaxial strain the crystal is a film on the named plane with a free face, and under uniaxial stress a bar along the named direction with free sides, both by linear elasticity. Slopes are for the printed orientation under each equivalent plane or direction. The series takes at each sign the one that lowers the energy most, as if the defect could turn. Each charge is oriented and turned by itself, so the difference of two charges' printed slopes needn't be a level's. The values hold only for the printed form and its copies under the host's symmetry. Any form on an unlike site or along an unlike bond wasn't strained, though it can lie close in energy and have slopes of the other sign.", "notes": ["By the search it can also take the charge -3 and -2, at which it wasn't strained.", "In HSE06 the correction for the charge's images gives +3 Å³ of the relaxation volume of the charge +3, which is less sure for that.", "At a volume change of -1.5% in HSE06, the charge +3 may have changed its form, as an atom moved 0.34 Å.", "At a biaxial strain of -2% in HSE06, the charge +3 may have changed its form, as an atom moved 0.34 Å.", "In HSE06 the relaxation volume of the charge +3 is -7.5 Å³ by the energies at the two pressures, against -6.4 by the stress, so it's unsure or changes quickly with the volume."], "host_crystal": {"space_group": "Ia-3", "a_b_c_Å": {"HSE06": [10.587, 10.587, 10.587], "DD-r²SCAN": [10.566, 10.566, 10.566], "r²SCAN": [10.609, 10.609, 10.609]}, "volume_per_atom_Å3": {"HSE06": 14.83, "DD-r²SCAN": 14.75, "r²SCAN": 14.93}, "bulk_modulus_GPa": {"HSE06": 149, "DD-r²SCAN": 156, "r²SCAN": 149}, "elastic_constants_in_HSE06_GPa": {"C11": 226, "C12": 110, "C44": 76}, "band_gap_eV": {"HSE06": 5.69, "DD-r²SCAN": 6.87, "r²SCAN": 4.67}, "gap_under_pressure_meV_per_GPa": {"HSE06": 28.9, "DD-r²SCAN": 29.2, "r²SCAN": 27.2}, "dipole_to_add_per_unit_charge_for_the_conduction_band_in_HSE06_eV": [4.3, 4.3, 4.3, 0.0, 0.0, 0.0]}, "states": [{"charge": 3, "net_spin_μB": 0, "structure_in_HSE06": {"point_group_within_0.1_Å": "1", "in_words": "One Ge has 4 O at 1.78 to 1.82 Å, and lies 0.27 Å from a site of Y, which in the perfect crystal has 6 neighbours at a mean 2.28 Å. A site of O, which in the perfect crystal has 4 neighbours at a mean 2.28 Å, is empty, with 3 Y at 2.38 to 2.49 Å and 1 Ge at 2.48 Å from its middle. The host's other largest moves are O by 0.74 Å and O by 0.55 Å.", "nearest_atoms_Å": ["Ge 0.76 0.62 -0.76", "O 1.94 1.62 -1.65", "O -0.14 1.57 0.45", "O -0.15 -0.62 -1.70", "O 1.84 -0.44 0.26", "Y -1.88 1.09 1.98", "Y -1.88 -2.09 -0.85", "Y 1.01 -2.13 1.64"]}, "Bader_charges_and_volumes_in_HSE06": "Ge +2.46 e and 8.0 Å³; the perfect host's O -1.49 e and 16.2 Å³; the perfect host's Y +2.23 e and 12.8 Å³", "elastic_dipole_eV": {"HSE06": [-6.3, -5.9, -5.7, 0.1, 3.8, -1.9], "DD-r²SCAN": [-7.6, -7.2, -7.1, -0.2, 3.8, -1.7], "r²SCAN": [-6.9, -6.5, -6.4, -0.4, 3.5, -1.5]}, "relaxation_volume_Å3": {"HSE06": -6.4, "DD-r²SCAN": -7.5, "r²SCAN": -7.1}, "relaxation_volume_with_the_Fermi_level_at_the_conduction_band_Å3": {"HSE06": 7.5, "DD-r²SCAN": 6.5, "r²SCAN": 6.0}, "slopes_of_the_formation_energy": {"meV_per_%_of_biaxial_strain": {"(0 0 1)": {"HSE06": 66, "DD-r²SCAN": 78, "r²SCAN": 69}, "(0 1 0)": {"HSE06": 63, "DD-r²SCAN": 75, "r²SCAN": 67}, "(1 0 0)": {"HSE06": 54, "DD-r²SCAN": 67, "r²SCAN": 60}}, "meV_per_%_of_strain_under_uniaxial_stress": {"[1 1 0]": {"HSE06": 49, "DD-r²SCAN": 51, "r²SCAN": 45}, "[1 -1 0]": {"HSE06": 4, "DD-r²SCAN": 11, "r²SCAN": 10}, "[1 0 -1]": {"HSE06": 70, "DD-r²SCAN": 76, "r²SCAN": 69}, "[1 0 1]": {"HSE06": -20, "DD-r²SCAN": -15, "r²SCAN": -15}, "[0 1 -1]": {"HSE06": 23, "DD-r²SCAN": 24, "r²SCAN": 20}, "[0 1 1]": {"HSE06": 21, "DD-r²SCAN": 30, "r²SCAN": 29}}}}, {"charge": 1, "net_spin_μB": 0, "structure_in_HSE06": {"point_group_within_0.1_Å": "1", "in_words": "One Ge has 3 O at 1.91 to 1.95 Å, and lies 0.22 Å from a site of Y, which in the perfect crystal has 6 neighbours at a mean 2.28 Å. A site of O, which in the perfect crystal has 4 neighbours at a mean 2.28 Å, is empty, with 1 Ge at 2.32 Å and 3 Y at 2.40 to 2.46 Å from its middle. The host's other largest moves are O by 0.45 Å, O by 0.36 Å and O by 0.36 Å.", "nearest_atoms_Å": ["Ge 0.51 -0.80 -0.67", "O 1.79 -1.91 0.21", "O 1.79 0.20 -1.72", "O -0.26 -2.11 -1.88", "Y 0.73 1.91 2.39", "Y -2.10 1.87 -0.86", "Y -2.07 -0.60 1.97", "O -1.13 -2.29 1.02", "O -1.14 0.68 -2.41"]}, "Bader_charges_and_volumes_in_HSE06": "Ge +1.27 e and 20.1 Å³", "elastic_dipole_eV": {"HSE06": [-8.0, -4.5, -4.6, -1.8, -0.8, -2.0], "DD-r²SCAN": [-9.0, -5.4, -5.5, -1.9, -0.8, -2.0], "r²SCAN": [-8.1, -4.6, -4.8, -1.7, -0.8, -2.0]}, "relaxation_volume_Å3": {"HSE06": -6.1, "DD-r²SCAN": -6.8, "r²SCAN": -6.3}, "relaxation_volume_with_the_Fermi_level_at_the_conduction_band_Å3": {"HSE06": -1.5, "DD-r²SCAN": -2.1, "r²SCAN": -1.9}, "slopes_of_the_formation_energy": {"meV_per_%_of_biaxial_strain": {"(0 0 1)": {"HSE06": 79, "DD-r²SCAN": 89, "r²SCAN": 78}, "(0 1 0)": {"HSE06": 82, "DD-r²SCAN": 92, "r²SCAN": 82}, "(1 0 0)": {"HSE06": 13, "DD-r²SCAN": 19, "r²SCAN": 13}}, "meV_per_%_of_strain_under_uniaxial_stress": {"[1 1 0]": {"HSE06": 56, "DD-r²SCAN": 60, "r²SCAN": 55}, "[1 -1 0]": {"HSE06": 8, "DD-r²SCAN": 12, "r²SCAN": 8}, "[1 0 -1]": {"HSE06": 24, "DD-r²SCAN": 27, "r²SCAN": 23}, "[1 0 1]": {"HSE06": 42, "DD-r²SCAN": 47, "r²SCAN": 43}, "[0 1 -1]": {"HSE06": -16, "DD-r²SCAN": -15, "r²SCAN": -15}, "[0 1 1]": {"HSE06": 26, "DD-r²SCAN": 30, "r²SCAN": 26}}}}, {"charge": -1, "net_spin_μB": 0, "structure_in_HSE06": {"point_group_within_0.1_Å": "1", "in_words": "One Ge lies between the sites, with 2 O at 1.90 to 1.91 Å. A site of Y, which in the perfect crystal has 6 neighbours at a mean 2.28 Å, is empty, with 2 O at 2.08 to 2.12 Å and 3 O at 2.63 to 2.71 Å from its middle. A site of O, which in the perfect crystal has 4 neighbours at a mean 2.28 Å, is empty, with 3 Y at 2.31 to 2.42 Å from its middle. The host's other largest moves are O by 0.39 Å, O by 0.38 Å and O by 0.37 Å.", "nearest_atoms_Å": ["Ge 0.79 -0.09 0.03", "O 1.50 -1.85 0.25", "O 1.53 0.36 -1.66", "Y 0.52 1.85 2.30", "Y -2.35 1.85 -0.84", "Y -2.33 -0.53 1.94", "O -1.00 -2.62 -2.26", "O -1.46 -2.24 1.01", "O -1.46 0.71 -2.44"]}, "Bader_charges_and_volumes_in_HSE06": "Ge +0.18 e and 26.2 Å³", "elastic_dipole_eV": {"HSE06": [2.7, 1.7, 2.9, 2.9, 3.4, 4.3], "DD-r²SCAN": [2.2, 1.3, 2.5, 3.2, 3.5, 4.6], "r²SCAN": [2.4, 1.4, 2.5, 3.0, 3.1, 4.1]}, "relaxation_volume_Å3": {"HSE06": 2.6, "DD-r²SCAN": 2.1, "r²SCAN": 2.2}, "relaxation_volume_with_the_Fermi_level_at_the_conduction_band_Å3": {"HSE06": -2.0, "DD-r²SCAN": -2.6, "r²SCAN": -2.1}, "slopes_of_the_formation_energy": {"meV_per_%_of_biaxial_strain": {"(0 0 1)": {"HSE06": -16, "DD-r²SCAN": -10, "r²SCAN": -13}, "(0 1 0)": {"HSE06": -39, "DD-r²SCAN": -34, "r²SCAN": -34}, "(1 0 0)": {"HSE06": -19, "DD-r²SCAN": -16, "r²SCAN": -15}}, "meV_per_%_of_strain_under_uniaxial_stress": {"[1 1 0]": {"HSE06": -58, "DD-r²SCAN": -60, "r²SCAN": -54}, "[1 -1 0]": {"HSE06": 45, "DD-r²SCAN": 51, "r²SCAN": 43}, "[1 0 -1]": {"HSE06": 25, "DD-r²SCAN": 28, "r²SCAN": 24}, "[1 0 1]": {"HSE06": -57, "DD-r²SCAN": -55, "r²SCAN": -51}, "[0 1 -1]": {"HSE06": 27, "DD-r²SCAN": 32, "r²SCAN": 30}, "[0 1 1]": {"HSE06": -43, "DD-r²SCAN": -45, "r²SCAN": -42}}}}], "levels": [{"transition": "(+3/+1)", "notes": ["These charges' lowest forms are different centres, on unlike sites, along unlike axes or with their parts exchanged. So this level and its shifts hold only if the defect can move from one to the other."], "above_the_valence_band_eV": {"HSE06": 2.73, "DD-r²SCAN": 3.44, "r²SCAN": 1.91}, "growth_of_its_distance_from_the_valence_band_meV_per_GPa": {"HSE06": 1, "DD-r²SCAN": 2, "r²SCAN": 3}, "growth_of_its_distance_from_the_conduction_band_meV_per_GPa": {"HSE06": 28, "DD-r²SCAN": 27, "r²SCAN": 25}}, {"transition": "(+1/-1)", "above_the_valence_band_eV": {"HSE06": 4.34, "DD-r²SCAN": 5.1, "r²SCAN": 3.55}, "growth_of_its_distance_from_the_valence_band_meV_per_GPa": {"HSE06": 27, "DD-r²SCAN": 28, "r²SCAN": 27}, "growth_of_its_distance_from_the_conduction_band_meV_per_GPa": {"HSE06": 2, "DD-r²SCAN": 1, "r²SCAN": 1}}], "agreement_of_the_methods": "Each of the defect's volumes and slopes has 3 methods. Of the 35 that aren't close to zero, they agree on every sign, and their range is a median 15% of the largest size. They agree on the order of the charges' volumes. With r²SCAN in a supercell of 320 sites with its own shape and k-point, the relaxation volume of the charge +3 is -7.2 Å³ against -7.1, which differs by 1% of the host's volume per atom. Its dipole's components change by up to 0.1 eV and its principal values by 0.2, of at most 10.4. With r²SCAN in a supercell of 320 sites with its own shape and k-point, the relaxation volume of the charge +1 is -6.2 Å³ against -6.3, which differs by 0% of the host's volume per atom. Its dipole's components change by up to 0.1 eV and its principal values by 0.1, of at most 9.5. With r²SCAN in a supercell of 320 sites with its own shape and k-point, the relaxation volume of the charge -1 is 2.2 Å³ against 2.2, which differs by 0% of the host's volume per atom. Its dipole's components change by up to 0.1 eV and its principal values by 0.1, of at most 8.9.", "series_in_HSE06": {"hydrostatic_pressure": {"volume_change_%": [-1.5, 0.0, 1.5], "pressure_GPa": [2.31, 0.0, -2.16], "band_gap_eV": [5.75, 5.685, 5.621], "charge_+3": {"change_in_formation_energy_meV": [-135, 0, 74], "the_same_at_the_conduction_band_meV": [59, 0, -118], "mean_distance_from_Ge_to_its_4_nearest_O_Å": [1.841, 1.799, 1.8], "mean_distance_from_an_empty_site_of_O_to_its_neighbours_Å": [2.438, 2.451, 2.467]}, "charge_+1": {"change_in_formation_energy_meV": [-94, 0, 75], "the_same_at_the_conduction_band_meV": [-29, 0, 11], "mean_distance_from_Ge_to_its_3_nearest_O_Å": [1.922, 1.929, 1.936], "mean_distance_from_an_empty_site_of_O_to_its_neighbours_Å": [2.381, 2.407, 2.434]}, "charge_-1": {"change_in_formation_energy_meV": [28, 0, -42], "mean_distance_from_Ge_to_its_2_nearest_O_Å": [1.899, 1.905, 1.912], "mean_distance_from_an_empty_site_of_O_to_its_neighbours_less_any_that_has_left_its_site_Å": [2.353, 2.373, 2.393]}, "(+3/+1)_between_different_centres_above_the_valence_band_eV": [2.752, 2.731, 2.731], "(+1/-1)_above_the_valence_band_eV": [4.399, 4.339, 4.28]}, "biaxial_strain_on_(0 0 1)_unless_another_is_named": {"strain_%": [-2.0, -1.0, 0.0, 1.0, 2.0], "stress_GPa": [-4.82, -2.34, 0.0, 2.22, 4.31], "volume_change_per_unit_strain": 1.02, "band_gap_eV": [5.732, 5.714, 5.685, 5.617, 5.537], "rise_of_the_valence_top_beyond_its_mean_slope_meV": [33, 13, 0, 23, 56], "charge_+3": {"plane": ["(0 0 1)", "(0 0 1)", null, "(1 0 0)", "(1 0 0)"], "change_in_formation_energy_meV": [-129, -42, 0, 101, 204], "the_same_at_the_conduction_band_meV": [11, 44, 0, -104, -241], "mean_distance_from_Ge_to_its_4_nearest_O_Å": [1.838, 1.8, 1.799, 1.799, 1.798], "mean_distance_from_an_empty_site_of_O_to_its_neighbours_Å": [2.427, 2.437, 2.451, 2.463, 2.476]}, "charge_+1": {"plane": ["(0 1 0)", "(0 1 0)", null, "(1 0 0)", "(1 0 0)"], "change_in_formation_energy_meV": [-177, -80, 0, 22, 32], "the_same_at_the_conduction_band_meV": [-130, -51, 0, -46, -117], "mean_distance_from_Ge_to_its_3_nearest_O_Å": [1.919, 1.924, 1.929, 1.933, 1.937], "mean_distance_from_an_empty_site_of_O_to_its_neighbours_Å": [2.373, 2.389, 2.407, 2.429, 2.451]}, "charge_-1": {"plane": ["(0 0 1)", "(0 0 1)", null, "(0 1 0)", "(0 1 0)"], "change_in_formation_energy_meV": [-47, -8, 0, -70, -166], "mean_distance_from_Ge_to_its_2_nearest_O_Å": [1.902, 1.903, 1.905, 1.907, 1.908], "mean_distance_from_an_empty_site_of_O_to_its_neighbours_less_any_that_has_left_its_site_Å": [2.358, 2.365, 2.373, 2.387, 2.401]}, "(+3/+1)_between_different_centres_above_the_valence_band_eV": [2.707, 2.712, 2.731, 2.691, 2.645], "(+1/-1)_above_the_valence_band_eV": [4.404, 4.374, 4.339, 4.293, 4.24]}, "uniaxial_stress_along_[1 1 0]_unless_another_is_named": {"strain_%": [-1.0, 0.0, 1.0], "stress_GPa": [-1.86, 0.0, 1.8], "volume_change_per_unit_strain": 0.41, "band_gap_eV": [5.696, 5.685, 5.658], "rise_of_the_valence_top_beyond_its_mean_slope_meV": [5, 0, 8], "charge_+3": {"direction": ["[1 0 -1]", null, "[1 0 1]"], "change_in_formation_energy_meV": [-59, 0, -4], "the_same_at_the_conduction_band_meV": [-27, 0, -86], "mean_distance_from_Ge_to_its_4_nearest_O_Å": [1.797, 1.799, 1.797], "mean_distance_from_an_empty_site_of_O_to_its_neighbours_Å": [2.447, 2.451, 2.453]}, "charge_+1": {"direction": ["[1 1 0]", null, "[0 1 -1]"], "change_in_formation_energy_meV": [-55, 0, -12], "the_same_at_the_conduction_band_meV": [-44, 0, -40], "mean_distance_from_Ge_to_its_3_nearest_O_Å": [1.927, 1.929, 1.931], "mean_distance_from_an_empty_site_of_O_to_its_neighbours_Å": [2.405, 2.407, 2.412]}, "charge_-1": {"direction": ["[1 -1 0]", null, "[1 1 0]"], "change_in_formation_energy_meV": [-56, 0, -70], "mean_distance_from_Ge_to_its_2_nearest_O_Å": [1.903, 1.905, 1.905], "mean_distance_from_an_empty_site_of_O_to_its_neighbours_less_any_that_has_left_its_site_Å": [2.373, 2.373, 2.38]}, "(+3/+1)_between_different_centres_above_the_valence_band_eV": [2.733, 2.731, 2.727], "(+1/-1)_above_the_valence_band_eV": [4.338, 4.339, 4.31]}}, "run_times": ["HSE06 relaxation and search for lower states of the perfect supercell, in the DFT code (160 atoms): 39 s on one H200.", "HSE06 relaxation and search for lower states, in the DFT code, 3 runs (159 atoms): 39 to 56 s each on one H100.", "HSE06 relaxations and searches for lower states under strain of the perfect supercell, in the DFT code, 6 runs (160 atoms): 63 to 134 s each on one H200.", "HSE06 relaxations and searches for lower states under strain of the perfect supercell, in the DFT code, 3 runs (160 atoms): 72 to 123 s each on one H100.", "HSE06 relaxations and searches for lower states under strain, in the DFT code, 3 runs (159 atoms): 264 to 361 s each on one H100.", "DD-r²SCAN relaxation and search for lower states of the perfect supercell, in the DFT code (160 atoms): 51 s on one H200.", "DD-r²SCAN relaxation and search for lower states, in the DFT code, 3 runs (159 atoms): 55 to 99 s each on one H100.", "r²SCAN relaxation and search for lower states of the perfect supercell, in the DFT code (160 atoms): 117 s on 16 vCPUs (AMD EPYC).", "r²SCAN relaxation and search for lower states, in the DFT code, 3 runs (159 atoms): 236 to 652 s each on 16 vCPUs (AMD EPYC 9755, Intel Xeon Platinum 8488C).", "r²SCAN relaxation and search for lower states of the perfect supercell, in the DFT code (320 atoms): 580 s on 32 vCPUs (AMD EPYC).", "r²SCAN relaxation and search for lower states, in the DFT code, 3 runs (319 atoms): 628 to 1,695 s each on 32 vCPUs (AMD EPYC 9755)."]}